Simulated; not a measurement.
{"series": "Pairs of a vacancy of O with a defect on a site of La in rhombohedral LaAlO3, at the charge -1", "what_changes": "the partner", "about": "These values are gathered from the members' own records, and the series may have further members that aren't given here. A pair of members is compared in the methods that have both. The methods disagree on it if two put it in opposite orders, each by more than any stated margin, and it's otherwise too close to tell if one is within that margin. Signs are counted likewise. A percentage is null where the mean size is within the margin. Agreement between methods doesn't show that they're right.", "quantities": [{"quantity": "the relaxation volume with the Fermi level tied to the valence band's edge, in Å³", "methods_and_checks": ["Plane-wave PAW DFT, from supercells' stresses, with each method on its own lattice. Against measurements, and as a share of their mean size, HSE06 missed the volumes of 12 dopants in Si, Ge, GaAs and diamond by 20% on average, the pressure shifts of 16 levels in Si, Ge, GaAs and InP by 19%, and the traceless dipoles of 6 defects in Si and diamond by 26%, with every clear sign right. Most of those levels' shifts are largely the band's own. No other host was checked, and so no oxide or nitride."], "members": [{"member": "Ca on a site of La", "note": "In the search this pair lay above its separated parts at every Fermi level, so it isn't bound, and would last only while they can't move.", "HSE06": -3.1, "DD-r²SCAN": -3.2, "r²SCAN": -3.4}, {"member": "Sr on a site of La", "note": "In the search this pair lay above its separated parts at every Fermi level, so it isn't bound, and would last only while they can't move.", "HSE06": -0.5, "DD-r²SCAN": -0.7, "r²SCAN": -0.7}, {"member": "a vacancy of La", "HSE06": -0.9, "DD-r²SCAN": -0.9, "r²SCAN": -1.3, "HSEsol": -0.8}], "agreement": {"margin": 0.7, "all methods": {"on_each_member's_sign": {"agree": 2, "disagree": 0, "too_close_to_tell": 1}, "on_each_pair's_order": {"agree": 2, "disagree": 0, "too_close_to_tell": 1}}, "DD-r²SCAN against HSE06": {"on_each_member's_sign": {"agree": 2, "disagree": 0, "too_close_to_tell": 1}, "on_each_pair's_order": {"agree": 2, "disagree": 0, "too_close_to_tell": 1}, "mean_difference": -0.1, "mean_absolute_difference_as_percent_of_the_mean_size": 6.7, "mean_absolute_difference_in_changes_between_members_as_percent_of_their_mean_size": 7.7}, "r²SCAN against HSE06": {"on_each_member's_sign": {"agree": 2, "disagree": 0, "too_close_to_tell": 1}, "on_each_pair's_order": {"agree": 2, "disagree": 0, "too_close_to_tell": 1}, "mean_difference": -0.3, "mean_absolute_difference_as_percent_of_the_mean_size": 20.0, "mean_absolute_difference_in_changes_between_members_as_percent_of_their_mean_size": 7.7}}}]}